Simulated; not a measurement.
{"series": "Selective deposition: each precursor on a layer of BuPO₃H₂ [butylphosphonic acid] on bare Ru(0001)", "what_changes": "the precursor", "about": "These values are gathered from the members' own records, and the series may have further members that aren't given here. A pair of members is compared in the methods that have both. The methods disagree on it if two put it in opposite orders, each by more than any stated margin, and it's otherwise too close to tell if one is within that margin. Signs are counted likewise. A percentage is null where the mean size is within the margin. Agreement between methods doesn't show that they're right.", "quantities": [{"quantity": "the whole precursor's adsorption energy on the full layer, in eV", "methods_and_checks": ["Plane-wave PAW DFT on slabs in the DFT code. Learned potentials proposed the structures, r²SCAN+rVV10 converged them, and any other method is a single point on those. Energies have no zero-point terms. Each member has the fastest of its searched reactions, by transition-state theory at 250 °C and 10 Pa, so the sort can change along the series. A product can fall back until its by-product leaves, or until a further step uses it up, which is assumed to take a second. An H atom that splits off an arriving molecule on a metal is assumed not to return. The layer is one packing in a small periodic cell, on an ideal slab, and a missing molecule repeats in every cell. A real layer has a range of gaps, and boundaries and dirt, and can spread aside to make room. A co-reactant can also change it, as by hydrolysing a silane's remaining ligands. So these numbers don't say whether a real film grows. No barrier in a layer has been checked against a measurement. Forty cases on layers were searched again, from another seed and with twice the effort. In r²SCAN+rVV10, 76 bound states moved by 0.06 eV on average (5% of the binding), and three were lower by 0.2 to 0.9 eV. 126 reactions' tops moved by 0.15 eV (13% of their mean distance from the gas's level): 12 were lower by 0.2 to 1.3 eV, and 14 higher by 0.2 to 1.0. So the fastest rate at 250 °C moved over a hundredfold on 17 of 75 faces. Both searches share their potentials and their rules for sites, and can miss the same path. These are calculated steps on ideal slabs, and no forecast of whether or where a film grows, even where the methods agree. A rule that we built on such steps called 22 of 50 published cases of selective deposition rightly (44%), where always saying “no selectivity” gets 25."], "members": [{"member": "MoO₂Cl₂ [dichlorodioxomolybdenum]", "note": "It's held by a transfer of charge, with no bond, and so this depends on its coverage.", "r²SCAN+rVV10": -0.83, "rev-vdW-DF2": -0.75, "optB88-vdW": -0.91}, {"member": "RuO₄ [ruthenium tetroxide]", "note": "It's held by a transfer of charge, with no bond, and so this depends on its coverage.", "r²SCAN+rVV10": -1.14, "rev-vdW-DF2": -1.0, "optB88-vdW": -1.17}]}, {"quantity": "the energy of the fastest reaction's top on the full layer, from the reactants, in eV"}, {"quantity": "the whole precursor's adsorption energy on the layer with one molecule missing, in eV", "methods_and_checks": ["Plane-wave PAW DFT on slabs in the DFT code. Learned potentials proposed the structures, r²SCAN+rVV10 converged them, and any other method is a single point on those. Energies have no zero-point terms. Each member has the fastest of its searched reactions, by transition-state theory at 250 °C and 10 Pa, so the sort can change along the series. A product can fall back until its by-product leaves, or until a further step uses it up, which is assumed to take a second. An H atom that splits off an arriving molecule on a metal is assumed not to return. The layer is one packing in a small periodic cell, on an ideal slab, and a missing molecule repeats in every cell. A real layer has a range of gaps, and boundaries and dirt, and can spread aside to make room. A co-reactant can also change it, as by hydrolysing a silane's remaining ligands. So these numbers don't say whether a real film grows. No barrier in a layer has been checked against a measurement. Forty cases on layers were searched again, from another seed and with twice the effort. In r²SCAN+rVV10, 76 bound states moved by 0.06 eV on average (5% of the binding), and three were lower by 0.2 to 0.9 eV. 126 reactions' tops moved by 0.15 eV (13% of their mean distance from the gas's level): 12 were lower by 0.2 to 1.3 eV, and 14 higher by 0.2 to 1.0. So the fastest rate at 250 °C moved over a hundredfold on 17 of 75 faces. Both searches share their potentials and their rules for sites, and can miss the same path. These are calculated steps on ideal slabs, and no forecast of whether or where a film grows, even where the methods agree. A rule that we built on such steps called 22 of 50 published cases of selective deposition rightly (44%), where always saying “no selectivity” gets 25."], "members": [{"member": "MoO₂Cl₂ [dichlorodioxomolybdenum]", "r²SCAN+rVV10": -2.64, "rev-vdW-DF2": -1.94, "optB88-vdW": -2.06}, {"member": "RuO₄ [ruthenium tetroxide]", "note": "It binds more strongly beyond a barrier to its entry. It's held by a transfer of charge, with no bond, and so this depends on its coverage.", "r²SCAN+rVV10": -1.42, "rev-vdW-DF2": -1.19}]}, {"quantity": "the energy of the fastest reaction's top on the layer with one molecule missing, from the reactants, in eV"}]}